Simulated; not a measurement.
{"property": "local vibrational modes of a defect", "host": "wurtzite GaN", "formula": "GaN", "defect": "Fe on a site of Ga paired with S on a site of N", "symbol": "Fe_Ga–S_N", "charge": "0", "space_group_of_the_host": "P6_3mc", "series": ["Local modes of S on a site of N paired with another defect, in wurtzite GaN", "Local modes of Fe_Ga–S_N in wurtzite GaN, by charge", "Local modes of Fe_Ga–S_N(0) across hosts"], "method": "Every value is calculated by DFT, and not measured, in the plane-wave PAW program VASP 6.6.1, and is in the meta-GGA r²SCAN unless it's under another method's name. The cell has 72 sites, on the lattice of r²SCAN in our DFT code, with one mean-value k-point, a cutoff of 500 eV and the PAW files Fe_pv, Ga_d_GW, N_GW_new and S_GW. Each run began with a rough one in PBEsol. The form and spin that it starts from were the lowest at this charge in HSE06, in a search of many sites, shapes and spins in our DFT code, on an earlier build, in which this charge is stable for some Fermi levels. That leaves out states whose carrier spreads into the host's bands. Such a search misses a lower form in about 4% of cases. r²SCAN relaxed that start, and moved the light atom (S#1) by ±0.02 Å along three axes. The other force constants began as the perfect supercell's in r²SCAN, with guessed springs for new bonds. Those that a local mode needs were then calculated, by further moves along it, until at least 95% of it lay along calculated moves. That analysis is by our own code. To compare methods, the screened hybrid HSE06 and the GGAs PBEsol and RPBE were each set to relax the defect in that cell, and to move it there along the highest of those modes, up to three (only the highest of a degenerate set), allowing for a small change in their shape. All keep that one lattice. Each method's own would change its values. There is no dispersion term, spin–orbit coupling, temperature or zero-point expansion of the lattice.", "lab_check": "For modes of heavier atoms, r²SCAN passed a check against 45 measured lines in semiconductors, with none in an oxide. It found no mode for one. Its harmonic values of the rest were 2.0% off on average and 9% at worst, and its changes between defects in one host were 8% off, with the right sign in 269 of the 270 that were over 3%. HSE06 was about 2% off, and PBEsol and RPBE 3 to 4% too low. Over both H and heavier atoms, 45 isotope shifts were 4.6% off. Most of the measured lines were read in abstracts, reviews and tables, and no mode in a gap of the host's bands was among them.", "known_error": "In 95 defects in oxides, nitrides and other crystals with wide gaps, a cell of about twice this size changed local modes by 0.5% on average and 2.6% at most, but for one that relaxed otherwise. A 2×2×2 k-mesh changed those of about 120 defects by 0.2% on average and 3% at most. Harder PAW files at 950 eV changed 115 defects' modes by 0.5% on average and 7% at most. Moving every atom changed three defects' by at most 0.2%. A mode near a band's edge can count as local in one cell and not in another, and one can be missed if it's weakly localised, above all in a gap, or if it lies mostly on a displaced neighbour. Under 1,000 cm⁻¹ HSE06's values, which come from its forces, are now and then rough. ", "definitions": "A local mode here lies outside the perfect crystal's phonon bands (over 1% above their top, or in a gap and 2.5% clear of them), and has at least 30% of its kinetic energy on the light atoms and their neighbours. The defect's other atoms may have modes of their own, which are given apart, and only where they were calculated and lie over 2% above the bands. The point group is that of the atoms within about 3 Å of the defect, to 0.05 Å. Modes that it makes degenerate are given as one, at their mean, since the cell's shape and its k-points can split them, and can lower the point group too. Wavenumbers are harmonic unless they're called anharmonic, and are for each element's commonest isotope. Whether a mode shows in infrared absorption or Raman scattering isn't calculated. A light atom's force constants and own wavenumbers are with every other atom held, along its three principal axes, and aren't lines of a spectrum. Its quartiles are those of the wavenumbers among which its kinetic energy along that axis is shared once all atoms move. Inside the host's bands these are rough, since they rest mostly on the perfect crystal's force constants, and are no sharp lines. A small v is a vacancy.", "structure_in_r²SCAN": {"shape": "One Fe lies 0.41 Å from a 4-fold site of Ga, with 3 N at 1.95 to 2.05 Å and 1 S at 2.25 Å. One S lies on a 4-fold site of N, with 3 Ga at 2.23 to 2.24 Å and 1 Fe at 2.25 Å. Those two atoms are 2.25 Å apart.", "point_group": "Cs", "atoms_Å": {"S#1": "0.000 0.000 0.000", "Ga#2": "0.007 2.071 0.828", "Ga#3": "-1.798 -1.034 0.831", "Ga#4": "1.799 -1.036 0.829", "Fe#5": "0.008 -0.106 -2.245"}, "largest_force_left_eV/Å": 0.01}, "electrons_in_r²SCAN": {"net_spin_μB": 4, "moments_in_the_atoms'_spheres_μB": {"Fe#5": 3.36}, "least_gap_within_one_spin_at_the_k_point_eV": 1.2, "energies_of_other_net_spins_above_it_unrelaxed_eV": {"2 μB": 1.04, "6 μB": 1.97}}, "top_of_the_host's_phonon_bands_in_r²SCAN": "742 cm⁻¹, from the force constants of a perfect cell of 156 sites. Those lack the long-range field of the longest longitudinal optical waves, which may lie higher, or in a gap. Without that field a gap among the optical bands can also close, and a mode in it then isn't listed.", "local_modes": [{"r²SCAN_wavenumber_cm⁻¹": 417, "degeneracy": 1, "lies": "in the gap between the host's phonon bands, from 342 to 538 cm⁻¹", "motion": "It mainly stretches Ga#2–S#1.", "shares_of_its_kinetic_energy": {"S#1": 0.75, "Ga#2": 0.18, "Fe#5": 0.03}, "moves_for_a_longest_of_1": {"S#1": "-0.04 -0.89 -0.46", "Ga#2": "0.00 0.30 0.13", "Ga#3": "0.04 0.06 -0.01", "Ga#4": "-0.03 0.05 -0.01", "Fe#5": "0.00 0.02 0.15"}, "changes_of_bonds_with_those_moves": {"S#1–Ga#2": 1.33, "S#1–Ga#3": -0.34, "S#1–Ga#4": -0.26, "S#1–Fe#5": -0.65}, "direction_of_S#1's_move": "63° from the c axis", "isotopes_in_r²SCAN": [{"change": "³⁴S in place of ³²S at S#1", "wavenumber_cm⁻¹": 408, "shift_cm⁻¹": -9.3}], "by_method_cm⁻¹": {"r²SCAN": 417, "HSE06": 415, "PBEsol": 406, "RPBE": 413}, "methods'_range_as_%_of_their_mean": 2.7}, {"r²SCAN_wavenumber_cm⁻¹": 406, "degeneracy": 1, "lies": "in the gap between the host's phonon bands, from 342 to 538 cm⁻¹", "shares_of_its_kinetic_energy": {"S#1": 0.75, "Ga#3": 0.12, "Ga#4": 0.09}, "moves_for_a_longest_of_1": {"S#1": "0.99 0.01 -0.10", "Ga#3": "-0.23 -0.11 0.11", "Ga#4": "-0.20 0.10 -0.09"}, "changes_of_bonds_with_those_moves": {"S#1–Ga#3": 1.12, "S#1–Ga#4": -1.0, "S#1–Fe#5": -0.14}, "direction_of_S#1's_move": "84° from the c axis", "isotopes_in_r²SCAN": [{"change": "³⁴S in place of ³²S at S#1", "wavenumber_cm⁻¹": 397, "shift_cm⁻¹": -9.0}], "by_method_cm⁻¹": {"r²SCAN": 406, "HSE06": 406, "PBEsol": 390, "RPBE": 398}, "methods'_range_as_%_of_their_mean": 4.2}, {"r²SCAN_wavenumber_cm⁻¹": 399, "degeneracy": 1, "lies": "in the gap between the host's phonon bands, from 342 to 538 cm⁻¹", "shares_of_its_kinetic_energy": {"S#1": 0.73, "Ga#4": 0.1, "Fe#5": 0.08, "Ga#3": 0.06}, "moves_for_a_longest_of_1": {"S#1": "0.10 -0.46 0.88", "Ga#3": "0.14 0.10 -0.10", "Ga#4": "-0.19 0.12 -0.12", "Fe#5": "0.00 -0.01 -0.25"}, "changes_of_bonds_with_those_moves": {"S#1–Ga#3": -0.66, "S#1–Ga#4": -0.87, "S#1–Fe#5": 1.11}, "direction_of_S#1's_move": "28° from the c axis", "isotopes_in_r²SCAN": [{"change": "³⁴S in place of ³²S at S#1", "wavenumber_cm⁻¹": 391, "shift_cm⁻¹": -8.6}], "by_method_cm⁻¹": {"r²SCAN": 399, "HSE06": 396, "PBEsol": 388, "RPBE": 396}, "methods'_range_as_%_of_their_mean": 2.9}], "light_atoms_in_r²SCAN": [{"atom": "S#1", "neighbours_Å": {"Ga#2": 2.231, "Ga#3": 2.235, "Ga#4": 2.236, "Fe#5": 2.248}, "principal_axes": [{"axis": "-0.10 -0.95 -0.29", "force_constant_eV/Å²": 17.4, "own_wavenumber_cm⁻¹": 384, "quartiles_cm⁻¹": [420, 420, 420]}, {"axis": "-0.99 0.08 0.08", "force_constant_eV/Å²": 16.6, "own_wavenumber_cm⁻¹": 376, "quartiles_cm⁻¹": [410, 410, 410]}, {"axis": "0.05 -0.30 0.95", "force_constant_eV/Å²": 15.4, "own_wavenumber_cm⁻¹": 362, "quartiles_cm⁻¹": [340, 400, 400]}]}], "bonds_by_method_Å": {"mean from S#1 to Ga#2, Ga#3 and Ga#4": {"r²SCAN": 2.234, "HSE06": 2.234, "PBEsol": 2.24, "RPBE": 2.238}}, "host_crystal": {"primitive_cell_Å": ["3.1839 0.0000 0.0000", "-1.5920 2.7574 0.0000", "0.0000 0.0000 5.1846"], "supercell_matrices": {"72 sites": [[-2, 1, 1], [2, -1, 1], [3, 3, 1]]}}, "run_times": ["r²SCAN relaxation, force constants and local modes, in VASP, in the small cell (72 atoms): 3,526 s on 16 vCPUs (AMD EPYC).", "HSE06 relaxation and displacements, in VASP, in the small cell (72 atoms): 23,524 s on 32 vCPUs (AMD EPYC).", "PBEsol relaxation and displacements, in VASP, in the small cell (72 atoms): 1,684 s on 16 vCPUs (AMD EPYC).", "RPBE relaxation and displacements, in VASP, in the small cell (72 atoms): 1,859 s on 16 vCPUs (AMD EPYC).", "r²SCAN single point at another spin, in VASP, in the small cell, 2 runs (72 atoms): 227 to 292 s each on 16 vCPUs (AMD EPYC, Intel Xeon)."]}